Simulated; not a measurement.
{"reaction": "MoCl4 + SiH2I2 → MoCl3I + SiH2ClI", "what": "Exchange of ligands in the gas: Cl on Mo changes places with I on the Si of SiH2I2.", "about": "One reaction of two uncharged molecules in the gas. The first is a precursor for atomic layer or chemical vapour deposition, a fragment of one or the product of its earlier exchanges, and the other a co-reactant, etchant, by-product or radical that it may meet. Such reactions run where doses overlap, and are only analogues of those on a surface. The reaction was listed by rule, so the same pair may react faster in another way, and its molecules may never have been made. Each is taken as a monomer, though some, such as BH3 and many of Al's, dimerise. Formulas show which atoms are joined, and no multiple bonds.", "method": {"program": "PySCF 2.15.1, in Gaussian basis sets with density fitting. Elements beyond Kr have scalar-relativistic core potentials, and lighter ones no relativity.", "search": "The learned potential OrbMol-v2 searched each molecule's shapes, conformers and spins. It sought the path from random guesses with the bonds half made, and by drawing the free molecules together, and followed each saddle down on both sides. Isomers of one complex are taken to interconvert freely.", "structures": "The lowest few forms of each molecule and the lowest path's saddles were relaxed in ωB97X-D3(BJ), in def2-TZVP with def2-SVP on C and H. So were that path's intermediates, and the reactants' complex and the deepest one where the potential binds them by over 34 kJ/mol, in one whole spin. That functional also gave the harmonic vibrations (by finite differences), the dipoles, the Mayer bond orders and the Hirshfeld charges, whose free atoms are spherical, spin-restricted Hartree–Fock ones.", "energies": "Single points on those structures in def2-TZVPD, with no counterpoise correction. ωB97M-V is the main method, and each molecule has the spin that is lowest in it. Open shells are unrestricted, and so is a singlet saddle, pair's complex or molecule with a partly filled d shell, where ωB97X-D3(BJ) finds that lower. Those states were tested for stability only in that functional, from which the others start. The d⁰ molecules of Cr, Ru and Os were tested too, unless a doubt says otherwise, but are taken as open shells only where all four functionals prefer that by 8 kJ/mol or more, since exact exchange favours it. Other singlet molecules are restricted and untested. r²SCAN has no exact exchange, and usually puts barriers too low. Spin–orbit coupling is left out, but for the levels of free O, OH and halogen atoms, which are from separate first-order PBE0 runs in our DFT code.", "CCSD(T)": "On restricted Hartree–Fock orbitals with a frozen core, in def2-TZVPP, plus MP2's change on going to def2-QZVPP. It isn't extrapolated to a complete basis. Transition metals' outer s and p shells, and the d shells of Ga to Br and In to I, are correlated in these valence bases with no counterpoise correction, which overbinds their saddles and complexes (by up to 26 kJ/mol, or 39%, in a few tests in MP2).", "thermal_terms": "Ideal gases at 1 bar, of rigid rotors with unscaled harmonic vibrations, each in one conformer. The entropy of modes under about 100 cm⁻¹ is damped by Grimme's formula. All the methods share these terms.", "rates": "Transition-state theory from the free reactants over each saddle, with Eckart's tunnelling. That is in series with their meeting, as hard spheres 5 Å across, and with the products' parting, by detailed balance with such a meeting (or for a single product, with its falling apart at kT/h). They're forward rates, in the limit of high pressure, with any complex in a steady state. An error of 10 kJ/mol changes one eightfold at 300 °C. The shared entropies' error can be tenfold too, and isn't in the spread."}, "known_errors": ["Against measurements on small molecules, ωB97M-V missed three of our five marks. Its reaction enthalpies are off by 7 kJ/mol on average (8%) in 27 cases with no transition metal, which passed, and by 20 (24%) in 14 with one, which missed. Its 16 rates of abstraction are off threefold on average, which passed. Its 12 other rates are off twentyfold, and their changes between like cases by 106%, which missed. The worst are its only two of transition metals: Ti(NMe2)4 with NH3 is ten million times too slow, for no known reason, and Fe(CO)4 with H2, which changes spin, 20,000 times too fast. Its 20 activation energies are off by 7 kJ/mol (42%), which missed. In that order CCSD(T), which lacks that Ti case, is off by 6%, 16%, elevenfold, eightfold and 21%. Four more cases have no calculated rate. Nearly all the rates are of silanes and germanes, and none is of Mo, W, Ru, Rh or Ir, nor of an exchange between centres, a silylation, an addition to an oxo or a transfer of O.", "In 47 random cases with a rate, most of them small, a separate search from other random starts gave one over ten times higher in 1 (2%), by 300,000 times, and over ten times lower in 2.", "DFT refines only the potential's lowest saddle for a stage, unless that fails. "], "molecules": {"MoCl4": {"spin": "triplet", "other_spins_over_it_kJ_mol": {"singlet, as one determinant that mixes spins (⟨S²⟩ is 1.00 in ωB97M-V), so the pure spin's gap can be twice this": {"ωB97M-V": 33.9, "PW6B95-D3(BJ)": 32.3, "PBE0-D3(BJ)": 35.2, "r²SCAN-D4": 42.2}}, "reacting_bonds": ["Mo–Cl 2.22 Å, order 1.12"], "charges_e": ["Mo +0.61"], "dipole_D": 0.01, "symmetry_number": 12}, "SiH2I2": {"spin": "singlet", "reacting_bonds": ["Si–I 2.41 Å, order 1.18"], "charges_e": ["Si +0.24"], "dipole_D": 0.84, "symmetry_number": 2}, "MoCl3I": {"spin": "triplet", "other_spins_over_it_kJ_mol": {"singlet, as one determinant that mixes spins (⟨S²⟩ is 1.00 in ωB97M-V), so the pure spin's gap can be twice this": {"ωB97M-V": 33.8, "PW6B95-D3(BJ)": 31.6, "PBE0-D3(BJ)": 34.6, "r²SCAN-D4": 41.2}}, "reacting_bonds": ["Mo–I 2.54 Å, order 1.26"], "charges_e": ["Mo +0.54"], "dipole_D": 0.36, "symmetry_number": 3}, "SiH2ClI": {"spin": "singlet", "reacting_bonds": ["Si–Cl 2.04 Å, order 1.18"], "charges_e": ["Si +0.30"], "dipole_D": 1.06, "symmetry_number": 1}}, "reaction_enthalpy_at_298_K_kJ_mol": {"ωB97M-V": -19.6, "PW6B95-D3(BJ)": -22.6, "PBE0-D3(BJ)": -19.7, "r²SCAN-D4": -20.9, "CCSD(T)": -26.8, "range": "7.2 kJ/mol, 33% of their mean size", "signs": "agree"}, "of_which_zero_point_kJ_mol": 0.9, "reaction_entropy_at_298_K_J_mol_K": 13.8, "ωB97M-V_reaction_free_energy_at_1_bar_kJ_mol": {"100 °C": -24.7, "200 °C": -26.0, "300 °C": -27.3, "400 °C": -28.5}, "paths": [{"whole_spin": "triplet", "tries": 216, "path": "The lowest found. A lower one may exist.", "stages": [{"saddle_between": "the reactants' complex and the products' complex, by descents in DFT", "imaginary_mode_cm-1": "108i", "enthalpy_over_the_free_reactants_at_298_K_kJ_mol": {"ωB97M-V": 62.8, "PW6B95-D3(BJ)": 49.8, "PBE0-D3(BJ)": 49.1, "r²SCAN-D4": 58.5, "range": "13.7 kJ/mol, 25% of their mean size", "signs": "agree"}, "of_which_zero_point_kJ_mol": 3.5, "entropy_at_298_K_J_mol_K": -175.0, "parting": ["Mo–Cl 2.52 Å, order 0.54", "Si–I 2.69 Å, order 0.65"], "forming": ["Mo–I 2.62 Å, order 0.91", "Si–Cl 2.30 Å, order 0.70"], "charge_on_the_first_reactants_atoms_e": -0.1, "spin_on_them": 1.97, "structure_Å": "Mo 0.00 0.00 0.00; Cl 1.83 -1.26 -0.04; Cl -0.50 -0.96 2.27; Cl 0.04 0.74 -2.14; Cl 0.07 1.98 1.02; I -4.20 -3.64 1.35; Si -1.98 -2.67 1.88; H -1.00 -3.63 1.37; H -2.18 -2.65 3.34; I -2.26 -1.27 -0.41"}], "lowest_complexes_found": [{"what": "the products' complex", "enthalpy_over_the_free_reactants_at_298_K_kJ_mol": {"ωB97M-V": -31.9, "PW6B95-D3(BJ)": -37.9, "PBE0-D3(BJ)": -31.9, "r²SCAN-D4": -24.4, "range": "13.5 kJ/mol, 43% of their mean size", "signs": "agree"}, "entropy_at_298_K_J_mol_K": -157.0, "parting": ["Mo–Cl 2.72 Å, order 0.34", "Si–I 3.81 Å, order 0.00"], "forming": ["Mo–I 2.56 Å, order 1.19", "Si–Cl 2.09 Å, order 0.97"], "charge_on_the_first_reactants_atoms_e": -0.07, "spin_on_them": 1.92}, {"what": "the reactants' complex", "enthalpy_over_the_free_reactants_at_298_K_kJ_mol": {"ωB97M-V": -19.4, "PW6B95-D3(BJ)": -23.5, "PBE0-D3(BJ)": -21.9, "r²SCAN-D4": -10.9, "range": "12.6 kJ/mol, 67% of their mean size", "signs": "agree"}, "entropy_at_298_K_J_mol_K": -157.4, "parting": ["Mo–Cl 2.25 Å, order 1.03", "Si–I 2.45 Å, order 1.01"], "forming": ["Mo–I 2.90 Å, order 0.47", "Si–Cl 3.38 Å, order 0.05"], "charge_on_the_first_reactants_atoms_e": -0.18, "spin_on_them": 1.97}]}], "rates": {"°C": [100, 200, 300, 400], "log10_rate_constant_cm3_per_molecule_and_s": {"ωB97M-V": [-24.4, -22.4, -21.1, -20.1], "PW6B95-D3(BJ)": [-22.6, -21.0, -19.9, -19.1], "PBE0-D3(BJ)": [-22.5, -20.9, -19.8, -19.0], "r²SCAN-D4": [-23.8, -21.9, -20.7, -19.8], "range": [1.9, 1.5, 1.3, 1.1]}, "ωB97M-V_log10_chance_per_collision": [-14.7, -12.7, -11.4, -10.5], "ωB97M-V_limited_at_300_°C_by": "a saddle", "ωB97M-V_tunnelling_factor_at_the_highest_saddle": [1.0, 1.0, 1.0, 1.0]}, "run_times": ["search over shapes, conformers and spins, with the learned potential OrbMol-v2, 4 runs (5 atoms): 13 to 18 s each on 4 vCPUs (AMD EPYC).", "ωB97X-D3(BJ) relaxations and vibrations, and single points in four functionals, in PySCF, 2 runs (5 atoms): 1,090 to 3,199 s each on 16 vCPUs (AMD EPYC).", "ωB97X-D3(BJ) relaxations and vibrations, and single points in four functionals, in PySCF, 2 runs (5 atoms): 95 to 118 s each on 4 vCPUs (AMD EPYC).", "search for a reaction's path, with the learned potential OrbMol-v2, 2 runs (10 atoms): 237 to 350 s each on 16 vCPUs (AMD EPYC).", "ωB97X-D3(BJ) saddle search and vibrations, and single points in four functionals, in PySCF (10 atoms): 5,048 s on 16 vCPUs (AMD EPYC).", "ωB97X-D3(BJ) relaxation of a complex, its vibrations, and single points in four functionals, in PySCF, 2 runs (10 atoms): 1,194 to 3,114 s each on 16 vCPUs (AMD EPYC).", "CCSD(T) in a triple-zeta basis, and MP2 in that and a quadruple-zeta one, in PySCF, 2 runs (5 atoms): 1,144 to 2,887 s each on 16 vCPUs (AMD EPYC, Intel Xeon).", "CCSD(T) in a triple-zeta basis, and MP2 in that and a quadruple-zeta one, in PySCF (5 atoms): 122 s on 8 vCPUs (AMD EPYC).", "CCSD(T) in a triple-zeta basis, and MP2 in that and a quadruple-zeta one, in PySCF (5 atoms): 82 s on 4 vCPUs (AMD EPYC)."]}